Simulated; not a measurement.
{"series": "The size of Au on a site of Al in crystals with a gap, at the charge 0", "what_changes": "the host", "about": "These values are gathered from the members' own records, and the series may have further members that aren't given here. A pair of members is compared in the methods that have both. The methods disagree on it if two put it in opposite orders, each by more than any stated margin, and it's otherwise too close to tell if one is within that margin. Signs are counted likewise. A percentage is null where the mean size is within the margin. Agreement between methods doesn't show that they're right.", "quantities": [{"quantity": "the relaxation volume, in Å³", "methods_and_checks": ["Plane-wave PAW DFT, from supercells' stresses, with each method on its own lattice. Against measurements, and as a share of their mean size, HSE06 missed the volumes of 12 dopants in Si, Ge, GaAs and diamond by 20% on average, the pressure shifts of 16 levels in Si, Ge, GaAs and InP by 19%, and the traceless dipoles of 6 defects in Si and diamond by 26%, with every clear sign right. Most of those levels' shifts are largely the band's own. No other host was checked, and so no oxide or nitride."], "members": [{"member": "wurtzite AlN", "HSE06": 9.1, "DD-r²SCAN": 9.1, "r²SCAN": 9.3}, {"member": "α-Al2O3", "HSE06": 10.9, "DD-r²SCAN": 10.7, "r²SCAN": 11.3}], "agreement": {"margin": 0.7, "all methods": {"on_each_member's_sign": {"agree": 2, "disagree": 0}, "on_each_pair's_order": {"agree": 1, "disagree": 0}}, "DD-r²SCAN against HSE06": {"on_each_member's_sign": {"agree": 2, "disagree": 0}, "on_each_pair's_order": {"agree": 1, "disagree": 0}, "mean_difference": -0.1, "mean_absolute_difference_as_percent_of_the_mean_size": 1.0, "mean_absolute_difference_in_changes_between_members_as_percent_of_their_mean_size": 11.1}, "r²SCAN against HSE06": {"on_each_member's_sign": {"agree": 2, "disagree": 0}, "on_each_pair's_order": {"agree": 1, "disagree": 0}, "mean_difference": 0.3, "mean_absolute_difference_as_percent_of_the_mean_size": 3.0, "mean_absolute_difference_in_changes_between_members_as_percent_of_their_mean_size": 11.1}}}]}